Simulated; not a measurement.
{"formula": "Cs5AuPoO2", "space_group": "P4/mmm", "property": "effective masses", "method": {"name": "r²SCAN+rVV10 without spin–orbit coupling or phonons, as the bare bands' conductivity masses, averaged over each edge's carriers at 300 K", "program": "The DFT code and BoltzTraP2 26.3.1"}, "notes": ["A carrier's mass is the harmonic mean over directions.", "The distance to the next band is the least at one k-point, among the states within 0.1 eV of the edge.", "Spin–orbit coupling on its heavy atoms can change the masses markedly.", "The remaining notes are on the crystal's structure and ground state.", "Nearly all the compounds of Po from which the hull is built are copies of like elements' compounds, so a missing competing phase is likelier than usual.", "In our tests on compounds of Rh, Ir, Pd, Pt or Au with oxygen or a halogen, the gap in r²SCAN+rVV10 was typically 30 to 50% narrower than HSE06's, which may itself be too wide."], "caution": "Some of these results are doubtful; see the notes after them.", "values": {"electron_mass_mₑ": 0.93, "electron_masses_by_direction_mₑ": {"in the ab plane": 1.2, "along c": 0.67}, "electron_density_of_states_mass_mₑ": 1.2, "effective_density_of_conduction_states_at_300_K_per_cm3": 3.2e+19, "conduction_bottom_at": "Γ", "distance_to_the_next_conduction_band_eV": 1.1, "hole_mass_mₑ": 2.3, "hole_masses_by_direction_mₑ": {"in the ab plane": 1.6, "along c": 10}, "hole_density_of_states_mass_mₑ": 6.8, "effective_density_of_valence_states_at_300_K_per_cm3": 4.4e+20, "valence_top_at": "Z", "distance_to_the_next_valence_band_eV": 0.0}, "structure": {"cell": {"a": 5.954, "c": 9.752}, "sites": [["Cs", "1a", 0, 0, 0], ["Cs", "4i", 0, 0.5, 0.2734], ["Au", "1b", 0, 0, 0.5], ["Po", "1c", 0.5, 0.5, 0], ["O", "2g", 0, 0, 0.2947]], "relaxed_in": "r²SCAN+rVV10", "starting_structure": "a guess, made by putting other elements into another crystal's structure, with its cell estimated from like compounds, by learned potentials and a fit to DFT's volumes"}, "ground_state": {"method": "r²SCAN+rVV10", "program": "dft", "energy_above_hull_meV_per_atom": 0, "magnetic_order": "none"}, "notes_on_the_results": {"notes": ["Two bands meet at the valence top, to within 5 meV.", "The gap of these bands, 1.12 eV, is well under HSE06's with spin–orbit coupling, 1.91, so their edges may be other states than the real ones, or have other shapes."], "on_the_method": {"known_error": "These bands' gap is far from HSE06's, which our tests don't cover, and a light band's mass can then be off by a factor of two or more."}}, "run_times": {"this_property": ["r²SCAN+rVV10 single point with band energies, 2 runs (9 atoms, 36 k-points): 32 s (bands at 39 k-points) and 56 s (bands at 24 k-points) on 4 vCPUs (Intel Xeon).", "r²SCAN+rVV10 single point with band energies, 4 runs (9 atoms, 36 k-points): from 11 s (bands at 250 k-points) to 54 s (bands at 320 k-points) on 16 vCPUs, summing to 1.8 min.", "BoltzTraP2, band interpolation and Boltzmann transport (9 atoms, 3 bands, 399 irreducible k-points): 8 s on 4 vCPUs (Intel Xeon).", "Together these used 35 vCPU-minutes."]}}